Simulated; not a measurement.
{"formula": "LiBaPd2Ge2", "space_group": "P-3m1", "property": "orbital make-up of the electronic states", "method": {"name": "r²SCAN, with Löwdin's projections of the states", "program": "our DFT code", "known_error": "In our tests on 61 crystals, our DFT code and VASP agreed within 0.05 eV on a centre and 1 point on a share nine times in ten, but another choice of orbitals often changes a share by 10 to 60% of itself, and typically moves a centre by 0.1 eV, or by 0.3 for an early metal's d and 0.7 for a metal's p."}, "notes": ["Our DFT code projects the states on free atoms' orbitals, made orthogonal by Löwdin's method, and our own script averages over energy, so counts and shares are approximate.", "A shell's centre is the mean energy of the middle 80% of its filled states, over all its element's atoms, and its marks are the means around their 10% and 90% points. Its count includes its share of the bonds, so a formally empty shell has one too.", "Energies are from the Fermi level, and states are counted down to −12 eV, or −17 for Ba 5p, Ge 4s and Ge 4p. A shell may have gaps between its marks, so its centre is a mean and needn't be a level. Weight in a distant band can pull a mark far out, and the centre too.", "Densities of states are of both spins, and are converged to about 5%, except beside narrow peaks and in dips. Those at the Fermi level are averaged over about 0.1 eV, so beside a steep edge they take in its tail.", "The rest of the states lies in shells that aren't named, such as most elements' outer s, or in no orbital, as between the atoms. Most metals' empty p shells aren't projected on, so their neighbours' counts and shares take in part of that weight.", "The empty d shell of Ba is projected on for the shares, and not for the counts.", "The d shell of Ba is wide enough to take in part of the neighbours' states, so its weight at the Fermi level can be too high.", "These states are calculated without spin–orbit coupling, which would split Ba 5p."], "structure": {"cell": {"a": 4.333, "c": 7.644}, "sites": [["Li", "1a", 0, 0, 0], ["Ba", "1b", 0, 0, 0.5], ["Pd", "2d", "1/3", "2/3", 0.1256], ["Ge", "2d", "1/3", "2/3", 0.8027]], "relaxed_in": "r²SCAN", "starting_structure": "a guess, made by putting other elements into another crystal's structure, and relaxing or resizing it with learned potentials"}, "values": {"filled_shells": {"Ba 5p": {"electrons_per_atom": 6.0, "centre_eV": -13.76, "lower_mark_eV": -14.0, "upper_mark_eV": -13.2}, "Pd 4d": {"electrons_per_atom": 9.3, "centre_eV": -3.5, "lower_mark_eV": -4.8, "upper_mark_eV": -2.0}, "Ge 4s": {"electrons_per_atom": 1.6, "centre_eV": -8.55, "lower_mark_eV": -9.7, "upper_mark_eV": -2.9}, "Ge 4p": {"electrons_per_atom": 3.2, "centre_eV": -2.69, "lower_mark_eV": -4.9, "upper_mark_eV": -0.5}}, "states_at_the_fermi_level_per_eV_per_atom": 0.42, "mean_states_per_eV_per_atom_in_ranges_from_the_fermi_level": {"−1.5 to 0 eV": 0.46, "−0.3 to 0 eV": 0.33, "0 to 0.3 eV": 0.44, "0 to 1.5 eV": 0.44}, "shares_at_the_fermi_level_percent": {"Ge 4p": 44, "Ba 5d": 25, "Pd 4d": 19, "Ge 4s": 3, "the rest": 10}, "states_at_the_fermi_level_per_eV_per_atom_of_its_element": {"Ba 5d": 0.64, "Pd 4d": 0.24, "Ge 4s": 0.037, "Ge 4p": 0.56}}, "ground_state": {"method": "r²SCAN", "program": "our DFT code", "energy_above_hull_meV_per_atom": 0, "magnetic_order": "none"}, "notes_on_the_results": {"notes": ["Within 1.5 eV of the Fermi level the density of states, per eV and atom and averaged over about 0.1 eV, is highest (0.74) at −1.35 eV. Within 1.5 eV of the Fermi level it is lowest (0.31) at −0.20 eV."]}, "run_times": {"this_property": ["Our DFT code, r²SCAN single point with density of states, 2 runs (6 atoms, 500 k-points, 2,916-point k-mesh for the density of states): 7 to 15 s each on 16 vCPUs.", "Of these, the runs added for the analysis of the shells (methods run: r²SCAN) used 1.9 vCPU-minutes.", "Of these, the runs added for the analysis of the Fermi level (methods run: r²SCAN) used 4.0 vCPU-minutes.", "A calculation may also rest on runs that weren't added for it."]}}